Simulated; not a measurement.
{"series": "Adsorption of the compounds MF3 on 4H-SiC(0001), with one H on each top Si atom", "what_changes": "the central atom M", "about": "These values are gathered from the members' own records, and the series may have further members that aren't given here. A pair of members is compared in the methods that have both. The methods disagree on it if two put it in opposite orders, each by more than any stated margin, and it's otherwise too close to tell if one is within that margin. Signs are counted likewise. A percentage is null where the mean size is within the margin. Agreement between methods doesn't show that they're right.", "quantities": [{"quantity": "adsorption energy, in eV", "methods_and_checks": ["Plane-wave PAW DFT, with one adsorbate in a periodic slab's cell. A learned potential proposed the poses, r²SCAN+rVV10 relaxed the best, and the other functionals took its lowest structure, which they relaxed again on metals and left as it was elsewhere, so another form may be lower in them. Each value is for the lowest structure found in which the adsorbate stays whole, counted from the clean slab and the free adsorbate, and is negative for binding. A member that reacted in every start, or in effect in its lowest structure, is missing. Reactions weren't searched for and no barrier was calculated, so a member with no remark on a lower product may be only metastable too. Members can also differ in their cell, as each one's coverage shows, and unlike surfaces in their slab's thickness and in how fully they're ended."], "members": [{"member": "BF3", "note": "1.0 per nm²; no bond to the surface; its class is unchecked against measurements", "r²SCAN+rVV10": -0.18, "rev-vdW-DF2": -0.15, "RPBE-D3": -0.14, "HSE06-D3": -0.18, "ωB97M-V": -0.18}, {"member": "NF3", "note": "1.0 per nm²; no bond to the surface; its class is unchecked against measurements", "r²SCAN+rVV10": -0.13, "rev-vdW-DF2": -0.1, "RPBE-D3": -0.08, "HSE06-D3": -0.11, "ωB97M-V": -0.14}, {"member": "ClF3", "note": "1.0 per nm²; no bond to the surface; the search also met a lower product of a reaction, at -6.92 eV in r²SCAN+rVV10; its class is unchecked against measurements", "r²SCAN+rVV10": -0.25, "rev-vdW-DF2": -0.26, "RPBE-D3": -0.24, "HSE06-D3": -0.23, "ωB97M-V": -0.16}], "agreement": {"margin": 0.05, "all methods": {"on_each_member's_sign": {"agree": 3, "disagree": 0}, "on_each_pair's_order": {"agree": 0, "disagree": 0, "too_close_to_tell": 3}}, "rev-vdW-DF2 against r²SCAN+rVV10": {"on_each_member's_sign": {"agree": 3, "disagree": 0}, "on_each_pair's_order": {"agree": 2, "disagree": 0, "too_close_to_tell": 1}, "mean_difference": 0.0167, "mean_absolute_difference_as_percent_of_the_mean_size": 12.5, "mean_absolute_difference_in_changes_between_members_as_percent_of_their_mean_size": 33.3}, "RPBE-D3 against r²SCAN+rVV10": {"on_each_member's_sign": {"agree": 3, "disagree": 0}, "on_each_pair's_order": {"agree": 2, "disagree": 0, "too_close_to_tell": 1}, "mean_difference": 0.0333, "mean_absolute_difference_as_percent_of_the_mean_size": 17.9, "mean_absolute_difference_in_changes_between_members_as_percent_of_their_mean_size": 33.3}, "HSE06-D3 against r²SCAN+rVV10": {"on_each_member's_sign": {"agree": 3, "disagree": 0}, "on_each_pair's_order": {"agree": 1, "disagree": 0, "too_close_to_tell": 2}, "mean_difference": 0.0133, "mean_absolute_difference_as_percent_of_the_mean_size": 7.1, "mean_absolute_difference_in_changes_between_members_as_percent_of_their_mean_size": 16.7}, "ωB97M-V against r²SCAN+rVV10": {"on_each_member's_sign": {"agree": 3, "disagree": 0}, "on_each_pair's_order": {"agree": 0, "disagree": 0, "too_close_to_tell": 3}, "mean_difference": 0.0267, "mean_absolute_difference_as_percent_of_the_mean_size": 17.9, "mean_absolute_difference_in_changes_between_members_as_percent_of_their_mean_size": 83.3}}}]}